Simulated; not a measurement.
{"formula": "Zr5Ru6Zn", "space_group": "Immm", "property": "plasma frequency and Fermi velocity", "method": {"name": "r²SCAN", "program": "The DFT code and BoltzTraP2 26.3.1", "known_error": "In our tests on 28 metals, its plasma frequencies missed the measured ones by 13% in the median and were mostly too high, most of all in the magnets Fe and FeSn, at 1.7 and 2.6 times the measured."}, "notes": ["BoltzTraP2 interpolated the bands from 454 irreducible k-points. The sums over the Fermi surface are at 300 K, without spin–orbit coupling. The plasma frequency is Drude's, unscreened. All electrons are taken to have one mean free path λ, which isn't calculated. Correlations that make electrons heavier are left out."], "structure": {"cell": {"a": 4.538, "b": 6.471, "c": 13.599}, "sites": [["Zr", "2a", 0, 0, 0], ["Zr", "4i", 0, 0, 0.3453], ["Zr", "4j", 0.5, 0, 0.1699], ["Ru", "4h", 0, 0.2581, 0.5], ["Ru", "8l", 0, 0.2479, 0.1675], ["Zn", "2d", 0.5, 0, 0.5]], "relaxed_in": "r²SCAN", "starting_structure": "a guess, made by putting other elements into another crystal's structure, and relaxing or resizing it with learned potentials"}, "values": {"plasma_frequency_eV": 4.23, "rms_fermi_velocity_1e5_m_per_s": 5.62, "resistivity_times_mean_free_path_1e-16_ohm_m2": 16.5, "lowest_plasma_frequency_eV": 3.89, "highest_plasma_frequency_eV": 4.71, "resistivity_times_mean_free_path_along_best_axis_1e-16_ohm_m2": 13.8, "resistivity_times_mean_free_path_along_worst_axis_1e-16_ohm_m2": 18.5}, "ground_state": {"method": "r²SCAN", "program": "dft", "energy_above_hull_meV_per_atom": 0, "magnetic_order": "none"}, "notes_on_the_results": {"notes": ["The plasma frequency is 4.71 eV along b, 4.04 along c and 3.89 along a, with a root mean square of 4.23. On their own k-mesh, these sums have 0.36 states per eV and atom at the Fermi level.", "The resistivity times λ is 13.8 × 10⁻¹⁶ Ω m² along b, 18.1 along c and 18.5 along a, with a harmonic mean of 16.5."]}, "run_times": {"this_property": ["r²SCAN single point with band energies, 5 runs (12 atoms, 240 k-points): from 7 s (bands at 77 k-points) to 22 s (bands at 320 k-points) on 16 vCPUs (AMD EPYC), summing to 75 s.", "BoltzTraP2, band interpolation and Boltzmann transport, 3 runs (12 atoms): from 4 s (5 bands, 77 irreducible k-points) to 5 s (5 bands, 454 irreducible k-points) on 4 vCPUs (AMD EPYC), summing to 13 s.", "Together these used 21 vCPU-minutes."]}}